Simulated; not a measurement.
{"formula": "Tc2O3F2", "space_group": "P-1", "property": "effective masses", "method": {"name": "r²SCAN without spin–orbit coupling or phonons, as the bare bands' conductivity masses, averaged over each edge's carriers at 300 K", "program": "The DFT code and BoltzTraP2 26.3.1", "known_error": "We have no test on magnets or on bands as narrow as its holes', whose masses depend strongly on the functional, and whose real carriers often hop as small polarons."}, "notes": ["A carrier's mass is the harmonic mean over directions.", "The distance to the next band is the least at one k-point, among the states within 0.1 eV of the edge.", "The moments are held in their order, which a real crystal may have lost at 300 K. Another order, even of nearly the same energy, can halve or double a heavy mass.", "The remaining notes are on the crystal's structure and ground state.", "A non-collinear magnetic order, of which none was calculated, may be lower.", "r²SCAN can choose the wrong magnetic order, or give one to a crystal that really has none."], "caution": "Some of these results are doubtful; see the notes after them.", "values": {"electron_mass_mₑ": 1.5, "electron_masses_by_direction_mₑ": {"at 5° from [11−1]": 0.96, "at 7° from [111]": 1.6, "at 9° from [1−10]": 3.5}, "electron_density_of_states_mass_mₑ": 1.6, "effective_density_of_conduction_states_at_300_K_per_cm3": 4.9e+19, "distance_to_the_next_conduction_band_of_its_spin_eV": 0.09, "hole_mass_mₑ": 3.6, "hole_masses_by_direction_mₑ": {"at 8° from [110]": 1.6, "at 21° from [1−10]": 9.2, "at 16° from the normal to the ab plane": 13}, "hole_density_of_states_mass_mₑ": 6.2, "effective_density_of_valence_states_at_300_K_per_cm3": 3.8e+20, "distance_to_the_next_valence_band_of_its_spin_eV": 0.0}, "structure": {"cell": {"a": 4.903, "b": 5.47, "c": 6.702, "alpha": 103.04, "beta": 110.28, "gamma": 91.47}, "sites": [["Tc", "2i", 0.0804, 0.1764, 0.1799], ["Tc", "2i", 0.3925, 0.2896, 0.7944], ["O", "2i", 0.1672, -0.0172, 0.7225], ["O", "2i", 0.2359, 0.8565, 0.1102], ["O", "2i", 0.3721, 0.3633, 0.0866], ["F", "2i", 0.028, 0.4763, 0.7052], ["F", "2i", 0.3994, 0.2519, 0.4837]], "relaxed_in": "r²SCAN", "starting_structure": "a guess, made by putting other elements into another crystal's structure, and relaxing or resizing it with learned potentials"}, "ground_state": {"method": "r²SCAN", "program": "dft", "energy_above_hull_meV_per_atom": 19, "magnetic_order": "antiferromagnetic"}, "notes_on_the_results": {"notes": ["The gap of these bands, 0.78 eV, is well under HSE06's, 2.15, so their edges may be other states than the real ones, or have other shapes.", "The magnetic cell is twice as large as the crystal's primitive cell. That folds the bands, so the next band can be the same one, brought from another wavevector.", "The remaining notes are on the crystal's structure and ground state.", "Without a U, the gap in r²SCAN of a compound with moments on an open d shell can be several times too narrow."]}, "run_times": {"this_property": ["r²SCAN single point with band energies, 6 runs (28 atoms, 140 k-points, spin-polarised): from 74 s (bands at 1 k-point) to 7.1 min (bands at 320 k-points) on 16 vCPUs (Intel Xeon), summing to 22 min.", "BoltzTraP2, band interpolation and Boltzmann transport (28 atoms, 18 bands, 629 irreducible k-points): 17 s on 4 vCPUs (AMD EPYC).", "Together these used 5.8 vCPU-hours."]}}